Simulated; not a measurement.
{"material": "I4/mmm TiAl₃(112) on R-3c RhF₃(01-12)", "family": "metals on semiconductors and insulators", "design": {"substrate": "RhF3", "film": "TiAl3", "fit": 1}, "method": "One abrupt interface between two stoichiometric slabs in vacuum, at 0 K, with the film strained to the substrate. Indices are on the axes of each space group's standard setting. Each crystal was relaxed beforehand in r²SCAN+rVV10 in VASP. The learned potential PET-MAD ranked its faces and endings, and with D3 chose the arrangement, and but for magnetic metals and some other magnets set the film's thinning and inner displacements and each slab's far face, which DFT holds as they are. r²SCAN+rVV10 in our DFT code (PAW, 480 eV, dipole correction) relaxed up to 6 Å on each side of the interface, and the same atoms of each slab alone, for up to three pairs of endings. The values are those of the pair with the highest work of separation less the cost of its two cuts, which is the potential's less what the bare slabs gain in DFT. Band edges are those of the unstrained bulk crystals in HSE06, plus any spin–orbit shift from r²SCAN in VASP, lined up by the atoms' potentials in each slab's middle, and followed to the interface along any field there.", "check_against_measurements": {"summary": "The barriers were compared with published measurements on 249 pairs, whatever face was measured and with a pair's two barriers related by its measured gap, and were 0.45 eV off for electrons and 0.53 for holes (root mean square), with the largest misses on wide gaps. Their differences between two substrates under one metal beat predicting none, though for electrons only narrowly without the gaps of over 5 eV, but those between two metals on one substrate didn't: they were 0.44 eV off against 0.38, though 70% of those measured at 0.2 eV or more had the right sign. The works were compared with those of 62 pairs, mostly from liquid drops on ceramics or glass and then raised by 28% (the median by which the solid metals' calculated surface energies exceed their liquids' measured surface tensions), and were 0.76 J/m² too high on average, most of all on nitrides, SiC and diamond, and their differences were worse than predicting none (1.04 against 0.54 J/m²). The dipole is unchecked. Where two metals' barriers were calculated to differ by 0.65 eV or more, the measured difference was typically a third of that, so a ranking of metals is the calculation's, and may not hold in real contacts. The 25 electron barriers that were calculated at 0.6 eV or less, with 1.5 eV or more for holes, were 0.5 eV too low on average. About a fifth of the library was added after this comparison: most of its magnets, ordered alloys and semimetals, every crystal of over 24 atoms, and those with Pr, Nd or a noble gas. Eleven electron barriers with those metals, seven of them Cr's, were then 0.77 eV off, or 0.43 without Cr on BN, which was 2.2 eV too low. Three more were stopped unfinished.", "properties": {"electron barrier": {"bar": "missed, with an error in a change of substrate of 0.63 eV, against a bar of 0.40 and 1.31 for predicting no change", "least_change_taken_as_resolved": "0.65 eV"}, "hole barrier": {"bar": "missed, with an error in a change of substrate of 0.80 eV, against a bar of 0.40 and 1.71 for predicting no change", "least_change_taken_as_resolved": "0.8 eV"}}, "failed": {"a barrier's change between two metals on one substrate": "an error of 0.44 eV, against a bar of 0.40 and 0.38 for predicting no change", "work of separation": "an error in a change of 1.04 J/m², against a bar of 0.45 and 0.54 for predicting no change"}}, "known_limit": "Against measurements of liquid metals on crystals with a gap, this method's works of separation did worse than predicting no change. They are those of ideal, clean faces, and can be many times the measured ones, above all on diamond, SiC and nitrides. Our DFT code often warns that a k-mesh, which is shifted off Γ, lacks the crystal's symmetry. For 107 bulk crystals with that warning, the HSE06 gaps were within 0.1 eV of VASP's. Its effect on the slabs is untested.", "warnings": ["Nothing tests how far the two crystals would react in time, or whether this interface could be grown. Other faces, endings or oxygen contents can give very different values."], "caution": "Some of these results are doubtful; see the notes after them.", "substrate": {"formula": "RhF3", "space_group": "R-3c", "lattice_lengths_A": [4.837, 4.837, 13.542], "face": "(01-12)", "cells_in_the_ending": 1, "outer_planes_before_relaxing": "F, F₂ at 1.2 Å, Rh₂ at 1.8 Å, F₂ at 2.4 Å (the cut goes through a plane of F₂, and leaves it partly filled, with F)", "on_the_relaxed_bare_face": "each element's outermost atom lies at a depth of 0.0 Å for F and 1.7 Å for Rh", "hse06_gap_eV": 3.2, "r2scan_rvv10_gap_without_spin_orbit_coupling_eV": 1.43, "spin_orbit_coupling_included": true, "bare_ionisation_energy_eV": 9.55, "bare_electron_affinity_eV": 6.35}, "film": {"formula": "TiAl3", "space_group": "I4/mmm", "lattice_lengths_A": [3.816, 3.816, 8.548], "face": "(112)", "cells_in_the_ending": 1, "outer_planes_before_relaxing": "TiAl₃, TiAl₃ at 2.3 Å", "on_the_relaxed_bare_face": "each element's outermost atom lies at a depth of 0.0 Å for Al and 0.2 Å for Ti", "note": "The lattice lengths are the unstrained crystal's, and the bare levels the strained film's.", "bare_work_function_eV": 4.29}, "fit": "1 cell of TiAl₃(112) on 1 of RhF₃(01-12), with [11-1] along [2-1-10], in 25.7 Å² and 80 atoms; the film is strained by −1.6% and −4.3% in the plane and +0.8% along its normal", "values": {"electron_barrier_eV": 1.24, "hole_barrier_eV": 1.97, "work_of_separation_J_per_m2": 2.39, "shortest_distance_across_A": 1.84, "interface_dipole_eV": -3.29}, "standard_errors": {}, "definitions": {"electron_barrier_eV": "The substrate's conduction edge less the Fermi level.", "hole_barrier_eV": "The Fermi level less the substrate's valence edge.", "work_of_separation_J_per_m2": "The energy to part the interface into two relaxed slabs, with the film still strained.", "shortest_distance_across_A": "The shortest distance between an atom of the substrate and one of the film.", "interface_dipole_eV": "How far joining raises the film's levels against the substrate's, from where a common vacuum level puts them."}, "search": ["the learned potential PET-MAD, with D3's dispersion, relaxed 32 placings, and has a work of separation of 2.47 J/m² for this one", "RhF₃ ends, before relaxing and in one cell of its face, in F, F₂ at 1.2 Å, Rh₂ at 1.8 Å, F₂ at 2.4 Å (the cut goes through a plane of F₂, and leaves it partly filled, with F)", "TiAl₃ ends, before relaxing and in one cell of its face, in TiAl₃, TiAl₃ at 2.3 Å"], "other_endings": [], "bonding": "shortest distance across 1.84 Å (Al–F, the film's atom first); contacts within 1.17 times their covalent radii and 0.7 Å of both atoms' shortest: Al–F 3.9 per nm² at 1.84 Å, Ti–F 7.8 per nm² at 2.11–2.23 Å, Al–Rh 3.9 per nm² at 2.89 Å", "structure": {"cell_A": [[4.837, 0.0, 0.0], [0.0, 5.308, 0.0], [0.0, 0.0, 51.2]], "symbols": "F F F Rh Rh F F F F F F Rh Rh F F F F F F Rh Rh F F F F F F Rh Rh F F F F F F Rh Rh F F F F F F Rh Rh F F F F F F Rh Rh F F F Ti Al Al Al Ti Al Al Al Ti Al Al Al Ti Al Al Al Ti Al Al Al Ti Al Al Al", "substrate_atoms": 56, "positions_from_the_learned_potential_A": [[3.96, 2.93, 6.76], [1.49, 3.68, 7.8], [0.72, 1.02, 7.79], [4.74, 2.7, 8.45], [2.31, 0.04, 8.45], [3.14, 1.74, 9.07], [3.96, 4.41, 9.06], [1.56, 5.14, 10.26], [0.8, 2.49, 10.26], [4.04, 0.55, 11.42], [3.22, 3.2, 11.42], [2.42, 4.91, 12.03], [0.0, 2.25, 12.04], [0.79, 3.96, 12.65], [1.63, 1.3, 12.65], [4.0, 2.03, 13.82], [3.25, 4.68, 13.82], [1.63, 2.75, 14.98], [0.79, 0.09, 14.98], [0.0, 1.8, 15.6], [2.42, 4.45, 15.6], [3.21, 0.85, 16.21], [4.05, 3.51, 16.21], [1.58, 4.23, 17.38], [0.84, 1.58, 17.38], [4.05, 4.95, 18.54], [3.21, 2.3, 18.54], [2.42, 4.0, 19.16], [0.0, 1.35, 19.16], [0.79, 3.06, 19.78], [1.63, 0.4, 19.78], [4.0, 1.13, 20.94], [3.25, 3.78, 20.94], [1.63, 1.85, 22.11], [0.79, 4.5, 22.11], [0.0, 0.9, 22.72], [2.42, 3.55, 22.72], [3.21, 5.26, 23.34], [4.05, 2.61, 23.34], [1.58, 3.33, 24.5], [0.84, 0.68, 24.5], [4.05, 4.05, 25.67], [3.21, 1.4, 25.67], [2.43, 3.1, 26.29], [0.0, 0.45, 26.28], [0.82, 2.13, 26.92], [1.61, 4.79, 26.92], [4.03, 0.19, 28.07], [3.22, 2.89, 28.06], [1.75, 0.99, 29.26], [0.86, 3.57, 29.38], [0.13, 0.04, 29.79], [2.46, 2.65, 30.12], [3.35, 4.38, 30.71], [4.24, 1.77, 30.46], [1.18, 0.02, 31.54], [0.54, 1.49, 44.31], [0.43, 4.15, 44.44], [2.91, 2.79, 44.38], [2.91, 0.19, 44.38], [1.91, 4.14, 42.07], [1.94, 1.49, 42.04], [4.34, 0.15, 42.07], [4.34, 2.82, 42.07], [3.32, 1.49, 39.77], [3.32, 4.14, 39.77], [0.9, 2.81, 39.77], [0.9, 0.17, 39.77], [4.7, 4.14, 37.47], [4.7, 1.49, 37.47], [2.28, 0.15, 37.47], [2.28, 2.82, 37.47], [1.26, 1.48, 35.13], [1.26, 4.14, 35.18], [3.67, 2.81, 35.16], [3.64, 0.16, 35.23], [2.63, 4.2, 32.76], [2.72, 1.62, 32.67], [0.16, 0.18, 33.05], [0.25, 2.85, 32.94]], "relaxed_positions_A": [[3.96, 2.93, 6.76], [1.49, 3.68, 7.8], [0.72, 1.02, 7.79], [4.74, 2.7, 8.45], [2.31, 0.04, 8.45], [3.14, 1.74, 9.07], [3.96, 4.41, 9.06], [1.56, 5.14, 10.26], [0.8, 2.49, 10.26], [4.04, 0.55, 11.42], [3.22, 3.2, 11.42], [2.42, 4.91, 12.03], [0.0, 2.25, 12.04], [0.79, 3.96, 12.65], [1.63, 1.3, 12.65], [4.0, 2.03, 13.82], [3.25, 4.68, 13.82], [1.63, 2.75, 14.98], [0.79, 0.09, 14.98], [0.0, 1.8, 15.6], [2.42, 4.45, 15.6], [3.21, 0.85, 16.21], [4.05, 3.51, 16.21], [1.58, 4.23, 17.38], [0.84, 1.58, 17.38], [4.05, 4.95, 18.54], [3.21, 2.3, 18.54], [2.42, 4.0, 19.16], [0.0, 1.35, 19.16], [0.79, 3.06, 19.78], [1.63, 0.4, 19.78], [4.0, 1.13, 20.94], [3.25, 3.78, 20.94], [1.63, 1.85, 22.11], [0.79, 4.5, 22.11], [0.0, 0.9, 22.72], [2.42, 3.55, 22.72], [3.21, 5.26, 23.34], [4.05, 2.61, 23.34], [1.58, 3.33, 24.5], [0.84, 0.68, 24.5], [4.05, 4.05, 25.67], [3.21, 1.4, 25.67], [2.43, 3.1, 26.29], [0.0, 0.45, 26.28], [0.8, 2.14, 26.91], [1.61, 4.8, 26.92], [4.0, 0.19, 28.06], [3.23, 2.89, 28.06], [1.73, 1.0, 29.25], [0.86, 3.6, 29.33], [0.11, 0.05, 29.77], [2.45, 2.67, 30.08], [3.3, 4.41, 30.67], [4.22, 1.78, 30.44], [1.15, 0.03, 31.52], [0.54, 1.48, 44.34], [0.43, 4.13, 44.47], [2.91, 2.78, 44.4], [2.91, 0.18, 44.41], [1.91, 4.13, 42.1], [1.94, 1.47, 42.07], [4.34, 0.14, 42.1], [4.34, 2.81, 42.1], [3.32, 1.48, 39.8], [3.32, 4.13, 39.8], [0.9, 2.79, 39.8], [0.9, 0.15, 39.8], [4.7, 4.13, 37.5], [4.7, 1.48, 37.5], [2.28, 0.14, 37.5], [2.28, 2.81, 37.5], [1.25, 1.47, 35.14], [1.28, 4.13, 35.17], [3.67, 2.8, 35.19], [3.64, 0.16, 35.25], [2.66, 4.17, 32.66], [2.76, 1.59, 32.75], [0.16, 0.14, 33.06], [0.26, 2.82, 32.96]], "largest_force_eV_per_A": 0.017}, "notes_on_the_results": {"warnings": ["Alone, the slab of RhF₃ has states deep in its gap, as a face that isn't fully reconstructed does. Its bare levels, the dipole and the work may therefore be far from a real surface's, and so may the line-up where the crystals hardly bond."]}, "run_times": ["structure search with the learned potential PET-MAD and D3 (80 atoms): 173 s on 16 vCPUs (Intel Xeon).", "r²SCAN+rVV10 potentials and edges of a bulk crystal in our DFT code (8 atoms): 4 s on 16 vCPUs (AMD EPYC).", "HSE06 band edges of a bulk crystal in our DFT code (8 atoms): 6 s on 16 vCPUs (AMD EPYC).", "r²SCAN+rVV10 relaxation of a slab in our DFT code, 3 runs (24 to 80 atoms): 41 to 318 s each on 16 vCPUs (AMD EPYC, Intel Xeon).", "r²SCAN+rVV10 single point of a slab in our DFT code, 3 runs (24 to 80 atoms): 22 to 192 s each on 16 vCPUs (Intel Xeon)."]}